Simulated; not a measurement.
{"formula": "Sr3Al2Sb4", "space_group": "C2/c", "property": "Bader charges", "method": {"name": "r²SCAN+rVV10, with Bader's analysis of the density", "program": "our DFT code", "known_error": "In our tests on over 100 crystals, our DFT code's and VASP's mean charges of an element differed by 0.01 e in the median, and by about 0.3 e at most, in perchlorates, where our DFT code's match a calculation with all the electrons."}, "notes": ["A Bader charge is not an oxidation state: in a salt it's usually smaller, and in an alloy it also counts how the atoms share the space.", "Our own script averages the atoms' charges, and gives any maximum of the density on a bond between two like atoms of a non-metal or metalloid to those atoms.", "The values leave out spin–orbit coupling.", "The remaining notes are on the crystal's structure and ground state.", "Without spin–orbit coupling, a narrow gap in r²SCAN+rVV10 of a compound of Sb, Te, Hg or Tl can be too wide as well as too narrow."], "structure": {"cell": {"a": 14.43, "b": 11.218, "c": 7.205, "beta": 91.11}, "sites": [["Sr", "4e", 0, 0.1004, 0.25], ["Sr", "8f", 0.1216, 0.3734, 0.9741], ["Al", "8f", 0.2051, 0.1228, 0.5824], ["Sb", "8f", 0.1138, 0.3267, 0.4781], ["Sb", "8f", 0.1561, 0.0863, 0.9317]], "relaxed_in": "r²SCAN+rVV10", "starting_structure": "a guess, made by putting other elements into another crystal's structure, and relaxing or resizing it with learned potentials"}, "values": {"mean_charges_e": {"Sr": 1.43, "Al": 1.71, "Sb": -1.93}, "mean_basin_volumes_Å3": {"Sr": 21.5, "Al": 10.6, "Sb": 51.5}}, "ground_state": {"method": "r²SCAN+rVV10", "program": "our DFT code", "energy_above_hull_meV_per_atom": 0, "magnetic_order": "none"}, "run_times": {"this_property": ["Our DFT code, r²SCAN+rVV10 single point with Bader charges (18 atoms, 64 k-points): 21 s on 16 vCPUs (AMD EPYC)."]}}